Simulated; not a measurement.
{"formula": "NiGeS3", "space_group": "C2/m", "property": "Seebeck coefficient against doping and temperature", "of": {"carriers": "electrons"}, "method": {"name": "Boltzmann equation at a constant relaxation time, on r²SCAN's bands with spin–orbit coupling and without rVV10", "program": "The DFT code and BoltzTraP2 26.3.1", "known_error": "In our tests on 18 doped crystals with gaps under 1 eV in r²SCAN, it missed 76 measured coefficients by 24 μV/K in the median, and nine in ten by under 100. Our checks add no k-points between the lines that a note describes, so a value can occasionally be off by several times what they show, above all where many bands cross near an edge, as in a supercell."}, "notes": ["Each mass is that of one parabolic band with as many electrons and the same conductivity or Seebeck coefficient. Those are of the electrons alone, and count the undoped crystal's own among them.", "The values without an axis are for grains of all orientations side by side. In so low a symmetry the axes are the conductivity's principal ones, which are found anew at each doping and temperature.", "While one sign of carrier conducts, the coefficient depends on how the relaxation time changes with energy, and not on its length. The second set of values has scattering in proportion to the density of states, which in doped crystals missed measurements by more, nearly always falling short, and sometimes had the wrong sign.", "Doping only moves the Fermi level in the static crystal's bands, which is crude at 10²¹ per cm³. Phonon drag and polarons are left out, and whether the crystal can be so doped or so heated isn't calculated."], "caution": "Some of these results are doubtful; see the notes after them.", "structure": {"cell": {"a": 14.129, "b": 3.339, "c": 8.877, "beta": 105.19}, "sites": [["Ni", "4i", 0.1152, 0, 0.4666], ["Ge", "4i", 0.4143, 0, 0.2013], ["S", "4i", 0.1293, 0, 0.9648], ["S", "4i", 0.3234, 0, 0.3742], ["S", "4i", 0.4225, 0, 0.6997]], "relaxed_in": "r²SCAN+rVV10", "starting_structure": "a guess, made by putting other elements into another crystal's structure, and relaxing or resizing it with learned potentials"}, "values": {"net_doping_per_cm3": [1e+18, 1e+19, 1e+20, 1e+21], "seebeck_coefficient_microvolt_per_K": {"300 K": [-532, -336, -159, -70], "600 K": [-655, -458, -269, -127], "900 K": [null, null, -340, -168]}, "seebeck_coefficient_with_scattering_by_density_of_states_microvolt_per_K": {"300 K": [-471, -275, -97, 6], "600 K": [null, -367, -176, -27], "900 K": [null, null, null, -74]}, "seebeck_coefficient_by_axis_microvolt_per_K": {"best conducting": {"300 K": [-538, -342, -166, -80], "600 K": [-670, -473, -285, -142], "900 K": [null, -550, -358, -185]}, "second": {"300 K": [-527, -331, -152, -52], "600 K": [-635, -437, -247, -96], "900 K": [null, -499, -307, -131]}, "third": {"300 K": [-518, -322, -140, -54], "600 K": [-624, -428, -239, -103], "900 K": [null, null, -309, -143]}}, "conductivity_over_relaxation_time_1e18_per_ohm_m_s": {"300 K": [0.039, 0.39, 3.6, 24], "600 K": [0.03, 0.3, 2.8, 21], "900 K": [null, 0.22, 2.1, 18]}, "conductivity_over_relaxation_time_by_axis_1e18_per_ohm_m_s": {"best conducting": {"300 K": [0.063, 0.62, 5.9, 46], "600 K": [0.052, 0.52, 5.0, 41], "900 K": [null, 0.42, 4.1, 36]}, "second": {"300 K": [0.045, 0.45, 4.1, 23], "600 K": [0.032, 0.31, 2.9, 19], "900 K": [null, 0.21, 2.0, 14]}, "third": {"300 K": [0.0096, 0.095, 0.84, 3.7], "600 K": [0.0061, 0.061, 0.56, 3.3], "900 K": [null, null, 0.37, 2.7]}}, "undoped_seebeck_coefficient_microvolt_per_K": {"600 K": null, "900 K": null}, "undoped_seebeck_coefficient_with_scattering_by_density_of_states_microvolt_per_K": {"600 K": null, "900 K": null}, "undoped_seebeck_coefficient_by_axis_microvolt_per_K": {"best conducting": {"600 K": null, "900 K": null}, "second": {"600 K": null, "900 K": null}, "third": {"600 K": null, "900 K": null}}, "undoped_conductivity_over_relaxation_time_1e18_per_ohm_m_s": {"600 K": null, "900 K": null}, "undoped_conductivity_over_relaxation_time_by_axis_1e18_per_ohm_m_s": {"best conducting": {"600 K": null, "900 K": null}, "second": {"600 K": null, "900 K": null}, "third": {"600 K": null, "900 K": null}}, "undoped_carriers_of_each_sign_per_cm3": {"600 K": 2.2e+16, "900 K": 1.3e+18}, "fermi_level_above_the_conduction_band_bottom_eV": {"300 K": [-0.1, -0.03, 0.04, 0.18], "600 K": [-0.26, -0.14, -0.01, 0.15], "900 K": [-0.41, -0.28, -0.1, 0.11]}, "conductivity_mass_in_electron_masses": {"300 K": [0.72, 0.72, 0.78, 1.2], "600 K": [0.95, 0.95, 1.0, 1.3], "900 K": [null, 1.3, 1.3, 1.6]}, "seebeck_mass_in_electron_masses": {"300 K": [1.4, 1.4, 1.4, 2.4], "600 K": [1.7, 1.8, 1.8, 2.4], "900 K": [null, null, 2.2, 2.4]}, "highest_power_factor_over_relaxation_time_1e10_W_per_m_K2_s": {"300 K": 12, "600 K": 34, "900 K": null}, "doping_at_that_power_factor_per_cm3": {"300 K": 1e+21, "600 K": 1e+21, "900 K": null}, "seebeck_coefficient_at_that_power_factor_microvolt_per_K": {"300 K": -70, "600 K": -127, "900 K": null}, "with_a_coefficient_of_at_least_100_microvolt_per_K": {"highest_power_factor_over_relaxation_time_1e10_W_per_m_K2_s": {"300 K": 9.7}, "doping_at_that_power_factor_per_cm3": {"300 K": 3e+20}, "seebeck_coefficient_at_that_power_factor_microvolt_per_K": {"300 K": -100}}, "gap_of_these_bands_eV": 0.99}, "ground_state": {"method": "r²SCAN+rVV10", "program": "dft", "energy_above_hull_meV_per_atom": 32, "magnetic_order": "none"}, "notes_on_the_results": {"notes": ["The undoped crystal's own electrons and holes change the coefficient by 10 μV/K or more up to 10¹⁸ per cm³ at 900 K, and the second set's often at heavier doping and lower temperature too. Those values hang on the gap, and on giving electrons and holes the same relaxation time. r²SCAN usually makes a gap too narrow. HSE06 gives these bands a gap of 2.50 eV.", "The bands have a gap of 0.99 eV, against a gap of 1.00 eV without spin–orbit coupling.", "Within 0.3 eV of their bottom, the conduction bands have minima at a point near k = (0, 0.22, 0.5) (2 valleys) and at a point near k = (0.58, 0.25, −0.56) (4 valleys, 0.20 eV higher). Here k is in the reciprocal axes of the conventional cell. Valleys with a barrier of under 15 meV between them count as one. Where two bands cross, the interpolation can make the crossing look like a valley.", "The sums count the calculated bands' states within 1.2 eV of the band edges, with BoltzTraP2's limit on the Fermi function's argument (fd._FD_XMAX) set to 60. For the second set, our script finds the mean squared velocity at each energy in bins of 0.005 meV, on up to eight randomly shifted k-meshes.", "BoltzTraP2 interpolated the bands from 3,459 k-points that symmetry leaves distinct, and misses further points near the edges by about 1 meV. The crystal's lattice planes lie up to 8.6 Å apart, so each k-point near a band edge was put on a line of 16 across the zone, at right angles to those planes. As a check, the sums were repeated with lines of half as many, and with a Fourier series that is smoother from one line to the next, each time with other random shifts. That changes the given tables of Seebeck coefficients and conductivities by 5% or less, with a coefficient's size taken as at least 86 μV/K and at most 500. Any that it changes by over 5%, or doesn't give, is null, as is an axis's coefficient wherever its conductivity is. So is any mass or power factor that rests on one, or itself changes by over 10%, or whose best doping isn't settled.", "The undoped values hang on the gap, and the coefficient above all on the assumption that electrons and holes have the same relaxation time. At 600 K they hold only for a perfect crystal, since a real one's defects can outnumber so few carriers. At 300 K so few carriers cross the gap that they aren't given.", "The highest power factor is sought among the dopings of 10¹⁷ to 10²¹ per cm³ that give the coefficient the carriers' own sign, and leave the Fermi level within 0.5 eV of the gap. At 300 and 600 K it is still rising at one of those limits. At 300 K its coefficient is under 100 μV/K in size, so the carriers' own conduction of heat would leave a poor thermoelectric.", "The remaining notes are on the crystal's structure and ground state.", "At its size, the gap in r²SCAN+rVV10 is typically 20 to 40% too narrow, by our tests, and can be under half the real one."]}, "run_times": {"this_property": ["r²SCAN single point, 2 runs (10 atoms): 9 s (60 k-points) and 20 s (240 k-points) on 4 vCPUs (AMD EPYC).", "r²SCAN single point with band energies (10 atoms, 60 k-points, bands at 104 k-points): 8 s on 16 vCPUs (AMD EPYC).", "r²SCAN single point with band energies, 2 runs (10 atoms, 60 k-points): 12 s (bands at 27 k-points) and 16 s (bands at 41 k-points) on 4 vCPUs (AMD EPYC).", "r²SCAN+SOC single point with band energies, 3 runs (10 atoms, 60 k-points): from 9 s (bands at 43 k-points) to 22 s (bands at 211 k-points) on 16 vCPUs (AMD EPYC), summing to 47 s.", "r²SCAN+SOC single point with band energies, 13 runs (10 atoms, 60 k-points): from 24 s to 1.7 min (both of those: bands at 245 k-points) on 16 vCPUs (Intel Xeon), summing to 12 min.", "BoltzTraP2, band interpolation and Boltzmann transport, 3 runs (10 atoms, 11 bands): from 26 s (1,735 irreducible k-points) to 85 s (3,459 irreducible k-points) on 4 vCPUs (AMD EPYC), summing to 3.0 min.", "BoltzTraP2, band interpolation and search for valleys (10 atoms, 11 bands, 283 irreducible k-points): 4 s on 4 vCPUs (AMD EPYC).", "Together these used 3.7 vCPU-hours."]}}